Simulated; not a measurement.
{"reaction": "SiFI3 + HI → SiI4 + HF", "what": "Protolysis in the gas: the I of HI takes the place of F on Si, and that leaves with its H.", "about": "One reaction of two uncharged molecules in the gas. The first is a precursor for atomic layer or chemical vapour deposition, a fragment of one or the product of its earlier exchanges, and the other a co-reactant, etchant, by-product or radical that it may meet. Such reactions run where doses overlap, and are only analogues of those on a surface. The reaction was listed by rule, so the same pair may react faster in another way, and its molecules may never have been made. Each is taken as a monomer, though some, such as BH3 and many of Al's, dimerise. Formulas show which atoms are joined, and no multiple bonds.", "method": {"program": "PySCF 2.15.1, in Gaussian basis sets with density fitting. Elements beyond Kr have scalar-relativistic core potentials, and lighter ones no relativity.", "search": "The learned potential OrbMol-v2 searched each molecule's shapes, conformers and spins. It sought the path from random guesses with the bonds half made, and by drawing the free molecules together, and followed each saddle down on both sides. Isomers of one complex are taken to interconvert freely.", "structures": "The lowest few forms of each molecule and the lowest path's saddles were relaxed in ωB97X-D3(BJ), in def2-TZVP with def2-SVP on C and H. So were that path's intermediates, and the reactants' complex and the deepest one where the potential binds them by over 34 kJ/mol, in one whole spin. That functional also gave the harmonic vibrations (by finite differences), the dipoles, the Mayer bond orders and the Hirshfeld charges, whose free atoms are spherical, spin-restricted Hartree–Fock ones.", "energies": "Single points on those structures in def2-TZVPD, with no counterpoise correction. ωB97M-V is the main method, and each molecule has the spin that is lowest in it. Open shells are unrestricted, and so is a singlet saddle, pair's complex or molecule with a partly filled d shell, where ωB97X-D3(BJ) finds that lower. Those states were tested for stability only in that functional, from which the others start. The d⁰ molecules of Cr, Ru and Os were tested too, unless a doubt says otherwise, but are taken as open shells only where all four functionals prefer that by 8 kJ/mol or more, since exact exchange favours it. Other singlet molecules are restricted and untested. r²SCAN has no exact exchange, and usually puts barriers too low. Spin–orbit coupling is left out, but for the levels of free O, OH and halogen atoms, which are from separate first-order PBE0 runs in our DFT code.", "CCSD(T)": "On restricted Hartree–Fock orbitals with a frozen core, in def2-TZVPP, plus MP2's change on going to def2-QZVPP. It isn't extrapolated to a complete basis. Transition metals' outer s and p shells, and the d shells of Ga to Br and In to I, are correlated in these valence bases with no counterpoise correction, which overbinds their saddles and complexes (by up to 26 kJ/mol, or 39%, in a few tests in MP2).", "thermal_terms": "Ideal gases at 1 bar, of rigid rotors with unscaled harmonic vibrations, each in one conformer. The entropy of modes under about 100 cm⁻¹ is damped by Grimme's formula. All the methods share these terms.", "rates": "Transition-state theory from the free reactants over each saddle, with Eckart's tunnelling. That is in series with their meeting, as hard spheres 5 Å across, and with the products' parting, by detailed balance with such a meeting (or for a single product, with its falling apart at kT/h). They're forward rates, in the limit of high pressure, with any complex in a steady state. An error of 10 kJ/mol changes one eightfold at 300 °C. The shared entropies' error can be tenfold too, and isn't in the spread."}, "known_errors": ["Against measurements on small molecules, ωB97M-V missed three of our five marks. Its reaction enthalpies are off by 7 kJ/mol on average (8%) in 27 cases with no transition metal, which passed, and by 20 (24%) in 14 with one, which missed. Its 16 rates of abstraction are off threefold on average, which passed. Its 12 other rates are off twentyfold, and their changes between like cases by 106%, which missed. The worst are its only two of transition metals: Ti(NMe2)4 with NH3 is ten million times too slow, for no known reason, and Fe(CO)4 with H2, which changes spin, 20,000 times too fast. Its 20 activation energies are off by 7 kJ/mol (42%), which missed. In that order CCSD(T), which lacks that Ti case, is off by 6%, 16%, elevenfold, eightfold and 21%. Four more cases have no calculated rate. Nearly all the rates are of silanes and germanes, and none is of Mo, W, Ru, Rh or Ir, nor of an exchange between centres, a silylation, an addition to an oxo or a transfer of O.", "In 47 random cases with a rate, most of them small, a separate search from other random starts gave one over ten times higher in 1 (2%), by 300,000 times, and over ten times lower in 2.", "DFT refines only the potential's lowest saddle for a stage, unless that fails. "], "molecules": {"SiFI3": {"spin": "singlet", "reacting_bonds": ["Si–F 1.59 Å, order 1.19"], "charges_e": ["Si +0.27"], "dipole_D": 0.91, "symmetry_number": 3}, "HI": {"spin": "singlet", "reacting_bonds": ["H–I 1.61 Å, order 0.99"], "dipole_D": 0.51, "symmetry_number": 1}, "SiI4": {"spin": "singlet", "reacting_bonds": ["Si–I 2.40 Å, order 1.23"], "charges_e": ["Si +0.15"], "dipole_D": 0.0, "symmetry_number": 12}, "HF": {"spin": "singlet", "reacting_bonds": ["H–F 0.93 Å, order 0.97"], "dipole_D": 1.9, "symmetry_number": 1}}, "reaction_enthalpy_at_298_K_kJ_mol": {"ωB97M-V": 62.8, "PW6B95-D3(BJ)": 53.1, "PBE0-D3(BJ)": 45.8, "r²SCAN-D4": 65.0, "CCSD(T)": 54.9, "range": "19.2 kJ/mol, 34% of their mean size", "signs": "agree"}, "of_which_zero_point_kJ_mol": 5.0, "reaction_entropy_at_298_K_J_mol_K": -19.6, "ωB97M-V_reaction_free_energy_at_1_bar_kJ_mol": {"100 °C": 70.6, "200 °C": 73.3, "300 °C": 76.0, "400 °C": 78.8}, "paths": [{"whole_spin": "singlet", "tries": 192, "path": "The lowest found. A lower one may exist.", "stages": [{"saddle_between": "the reactants' complex and the products' complex, by descents in DFT", "imaginary_mode_cm-1": "245i", "enthalpy_over_the_free_reactants_at_298_K_kJ_mol": {"ωB97M-V": 185.8, "PW6B95-D3(BJ)": 176.3, "PBE0-D3(BJ)": 167.1, "r²SCAN-D4": 177.3, "CCSD(T)": 189.8, "range": "22.7 kJ/mol, 13% of their mean size", "signs": "agree"}, "of_which_zero_point_kJ_mol": 4.0, "entropy_at_298_K_J_mol_K": -141.3, "parting": ["Si–F 1.90 Å, order 0.59", "H–I 2.00 Å, order 0.38"], "forming": ["Si–I 2.76 Å, order 0.70", "H–F 1.05 Å, order 0.60"], "charge_on_the_first_reactants_atoms_e": -0.01, "structure_Å": "F 0.00 0.00 0.00; Si 0.79 1.31 -1.13; I -1.39 1.36 -2.26; I 2.18 0.27 -2.79; I 1.06 3.68 -0.76; I 2.59 0.78 0.90; H 0.81 -0.09 0.67"}]}], "rates": {"°C": [100, 200, 300, 400], "log10_rate_constant_cm3_per_molecule_and_s": {"ωB97M-V": [-39.9, -34.2, -30.6, -28.0], "PW6B95-D3(BJ)": [-38.5, -33.2, -29.7, -27.3], "PBE0-D3(BJ)": [-37.2, -32.2, -28.9, -26.5], "r²SCAN-D4": [-38.7, -33.3, -29.8, -27.3], "CCSD(T)": [-40.4, -34.7, -30.9, -28.3], "range": [3.2, 2.5, 2.0, 1.8]}, "ωB97M-V_log10_chance_per_collision": [-30.2, -24.6, -21.0, -18.5], "ωB97M-V_limited_at_300_°C_by": "a saddle", "ωB97M-V_tunnelling_factor_at_the_highest_saddle": [1.0, 1.0, 1.0, 1.0]}, "run_times": ["search over shapes, conformers and spins, with the learned potential OrbMol-v2, 4 runs (2 to 5 atoms): 7 to 13 s each on 4 vCPUs (AMD EPYC, Intel Xeon).", "ωB97X-D3(BJ) relaxations and vibrations, and single points in four functionals, in PySCF, 2 runs (5 atoms): 323 to 327 s each on 8 vCPUs (AMD EPYC).", "ωB97X-D3(BJ) relaxations and vibrations, and single points in four functionals, in PySCF, 2 runs (2 atoms): 10 to 11 s each on 4 vCPUs (AMD EPYC).", "search for a reaction's path, with the learned potential OrbMol-v2, 2 runs (7 atoms): 115 to 147 s each on 16 vCPUs (AMD EPYC, Intel Xeon).", "ωB97X-D3(BJ) saddle search and vibrations, and single points in four functionals, in PySCF (7 atoms): 2,159 s on 8 vCPUs (AMD EPYC).", "CCSD(T) in a triple-zeta basis, and MP2 in that and a quadruple-zeta one, in PySCF, 3 runs (5 to 7 atoms): 436 to 2,155 s each on 16 vCPUs (AMD EPYC, Intel Xeon).", "CCSD(T) in a triple-zeta basis, and MP2 in that and a quadruple-zeta one, in PySCF, 2 runs (2 atoms): 4 to 5 s each on 4 vCPUs (AMD EPYC)."]}